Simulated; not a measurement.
{"formula": "Mg3Ga5", "space_group": "Cmcm", "property": "Bader charges", "method": {"name": "r²SCAN, with Bader's analysis of the density", "program": "our DFT code", "known_error": "In our tests on over 100 crystals, our DFT code's and VASP's mean charges of an element differed by 0.01 e in the median, and by about 0.3 e at most, in perchlorates, where our DFT code's match a calculation with all the electrons."}, "notes": ["Sites are numbered by element in the order of the structure's list, and are given only where an element's atoms differ by 0.05 e or more.", "A Bader charge is not an oxidation state: in a salt it's usually smaller, and in an alloy it also counts how the atoms share the space.", "Our own script averages the atoms' charges, and gives any maximum of the density on a bond between two like atoms of a non-metal or metalloid to those atoms.", "Electrons between the atoms, as in an electride, count as an atom's unless the density has a maximum there."], "values": {"mean_charges_e": {"Mg": 1.54, "Ga": -0.92}, "charges_of_unlike_sites_e": {"Ga1": -1.81, "Ga2": -0.28, "Ga3": -1.13}, "mean_basin_volumes_Å3": {"Mg": 7.3, "Ga": 26.0}}, "structure": {"cell": {"a": 4.145, "b": 9.392, "c": 15.629}, "sites": [["Mg", "4c", 0, 0.138, 0.25], ["Mg", "8f", 0, 0.4159, 0.1296], ["Ga", "4c", 0, 0.8497, 0.25], ["Ga", "8f", 0, 0.1314, 0.0251], ["Ga", "8f", 0, 0.2956, 0.6134]], "relaxed_in": "r²SCAN", "starting_structure": "a guess, made by putting other elements into another crystal's structure, and relaxing or resizing it with learned potentials"}, "ground_state": {"method": "r²SCAN", "program": "our DFT code", "energy_above_hull_meV_per_atom": 21, "magnetic_order": "none"}, "run_times": {"this_property": ["Our DFT code, r²SCAN single point with Bader charges (16 atoms, 320 k-points): 11 s on 16 vCPUs (AMD EPYC)."]}}